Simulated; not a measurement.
{"material": "R-3m GaGeTe(0001) on Amm2 BaTiO₃(100)", "family": "junctions of semiconductors and insulators", "design": {"substrate": "BaTiO3 Amm2", "film": "GaGeTe", "fit": 1}, "method": "One abrupt interface between two stoichiometric slabs in vacuum, at 0 K, with the film strained to the substrate. Indices are on the axes of each space group's standard setting. Each crystal was relaxed beforehand in r²SCAN+rVV10 in VASP. The learned potential PET-MAD ranked its faces and endings, and with D3 chose the arrangement, and but for magnetic metals and some other magnets set the film's thinning and inner displacements and each slab's far face, which DFT holds as they are. r²SCAN+rVV10 in our DFT code (PAW, 480 eV, dipole correction) relaxed up to 6 Å on each side of the interface, and the same atoms of each slab alone, for up to three pairs of endings. The values are those of the pair with the highest work of separation less the cost of its two cuts, which is the potential's less what the bare slabs gain in DFT. Band edges are those of the unstrained bulk crystals in HSE06, plus any spin–orbit shift from r²SCAN in VASP, lined up by the atoms' potentials in each slab's middle, and followed to the interface along any field there.", "check_against_measurements": {"summary": "The valence offsets were compared with published measurements on 103 pairs, whatever face was measured, and the conduction offsets on 40, many of them derived from measured gaps. They were 0.91 and 0.93 eV off (root mean square). Half of the valence offsets were within 0.38 eV, but 19 missed by over 1 eV, and the worst by 3.9 eV. Sorted afterwards, those with a face that is said to be made neutral by a partly filled plane, or with a warning of a field, did no better than predicting no change, and those with a gap of over 6 eV were about 1.2 eV off. The work and the dipole are unchecked. About a fifth of the library was added after this comparison: most of its magnets, ordered alloys and semimetals, every crystal of over 24 atoms, and those with Pr, Nd or a noble gas.", "properties": {"valence offset": {"bar": "missed, with a mean error in a change of 0.92 eV, against a bar of 0.35 and 1.76 for predicting no change", "least_change_taken_as_resolved": "0.95 eV"}, "conduction offset": {"bar": "missed, with a mean error in a change of 0.70 eV, against a bar of 0.35 and 1.42 for predicting no change", "least_change_taken_as_resolved": "0.95 eV"}}}, "known_limit": "Our DFT code often warns that a k-mesh, which is shifted off Γ, lacks the crystal's symmetry. For 107 bulk crystals with that warning, the HSE06 gaps were within 0.1 eV of VASP's. Its effect on the slabs is untested.", "warnings": ["Spin–orbit coupling may close or invert GaGeTe's gap, which these edges don't allow for, so they may be out by a few tenths of an eV.", "Nothing tests how far the two crystals would react in time, or whether this interface could be grown. Other faces, endings or oxygen contents can give very different values."], "substrate": {"formula": "BaTiO3", "space_group": "Amm2", "lattice_lengths_A": [3.972, 5.668, 5.683], "face": "(100)", "cells_in_the_ending": 1, "outer_planes_before_relaxing": "TiO₂, BaO at 2.0 Å", "on_the_relaxed_bare_face": "each element's outermost atom lies at a depth of 0.0 Å for O, 0.1 Å for Ti and 1.9 Å for Ba", "hse06_gap_eV": 3.52, "r2scan_rvv10_gap_without_spin_orbit_coupling_eV": 2.44, "spin_orbit_coupling_included": true, "bare_ionisation_energy_eV": 7.51, "bare_electron_affinity_eV": 3.99}, "film": {"formula": "GaGeTe", "space_group": "R-3m", "lattice_lengths_A": [4.054, 4.054, 35.182], "face": "(0001)", "cells_in_the_ending": 1, "outer_planes_before_relaxing": "Te, Ga at 1.3 Å", "on_the_relaxed_bare_face": "each element's outermost atom lies at a depth of 0.0 Å for Te, 1.3 Å for Ga and 3.7 Å for Ge", "note": "The lattice lengths are the unstrained crystal's, and the bare levels the strained film's.", "hse06_gap_eV": 0.8, "r2scan_rvv10_gap_without_spin_orbit_coupling_eV": 0.51, "spin_orbit_coupling_included": true, "bare_ionisation_energy_eV": 4.51, "bare_electron_affinity_eV": 3.71}, "fit": "6 cells of GaGeTe(0001) on 5 of BaTiO₃(100), with [1-210] along [011], in 80.5 Å² and 197 atoms; the film is strained by −1.0% and −4.7% in the plane and +1.8% along its normal", "values": {"valence_offset_eV": 2.73, "conduction_offset_eV": 0.02, "work_of_separation_J_per_m2": 0.35, "shortest_distance_across_A": 3.26, "interface_dipole_eV": -0.27, "alignment": "between types I and II, as the two conduction edges are nearly level"}, "standard_errors": {}, "definitions": {"valence_offset_eV": "The film's valence edge less the substrate's.", "conduction_offset_eV": "The film's conduction edge less the substrate's.", "work_of_separation_J_per_m2": "The energy to part the interface into two relaxed slabs, with the film still strained.", "shortest_distance_across_A": "The shortest distance between an atom of the substrate and one of the film.", "interface_dipole_eV": "How far joining raises the film's levels against the substrate's, from where a common vacuum level puts them."}, "search": ["the learned potential PET-MAD, with D3's dispersion, relaxed 32 placings of 2 pairs of endings, and has a work of separation of 0.40 J/m² for this one", "BaTiO₃ ends, before relaxing and in one cell of its face, in TiO₂, BaO at 2.0 Å", "GaGeTe ends, before relaxing and in one cell of its face, in Te, Ga at 1.3 Å"], "other_endings": ["in the same DFT with BaTiO₃ ending in BaO, TiO₂ at 2.0 Å, which ranks 0.04 J/m² behind: valence offset +0.05 eV, conduction offset −2.66 eV, dipole +0.65 eV and work of separation 0.31 J/m², with a bare ionisation energy of 3.91 eV for BaTiO₃ and Te–O nearest across (its joined cell's furthest atom, of Ba, moved 0.13 Å; less sure, for a field in a slab)"], "bonding": "shortest distance across 3.26 Å (Te–O, the film's atom first); contacts within 1.17 times their covalent radii and 0.7 Å of both atoms' shortest: Te–Ti 2.5 per nm² at 3.27–3.28 Å", "structure": {"cell_A": [[4.013, 0.0, 0.0], [0.053, 20.067, 0.0], [0.0, 0.0, 56.0]], "symbols": "Ba O Ti O O Ba O Ti O O Ba O Ti O O Ba O Ti O O Ba O Ti O O Ba O Ti O O Ba O Ti O O Ba O Ti O O Ba O Ti O O Ba O Ti O O Ba O Ti O O Ba O Ti O O Ba O Ti O O Ba O Ti O O Ba O Ti O O Ba O Ti O O Ba O Ti O O Ba O Ti O O Ba O Ti O O Ba O Ti O O Ba O Ti O O Ba O Ti O O Ba O Ti O O Ba O Ti O O Ba O Ti O O Te Ga Ge Ge Ga Te Te Ga Ge Ge Ga Te Te Ga Ge Ge Ga Te Te Ga Ge Ge Ga Te Te Ga Ge Ge Ga Te Te Ga Ge Ge Ga Te Te Ga Ge Ge Ga Te Te Ga Ge Ge Ga Te Te Ga Ge Ge Ga Te Te Ga Ge Ge Ga Te Te Ga Ge Ge Ga Te Te Ga Ge Ge Ga Te", "substrate_atoms": 125, "positions_from_the_learned_potential_A": [[0.06, 20.06, 7.44], [2.07, 2.06, 7.39], [1.98, 1.97, 9.28], [2.05, 0.07, 9.3], [0.07, 2.05, 9.3], [0.01, 0.0, 11.34], [2.07, 2.06, 11.33], [1.97, 1.97, 13.3], [2.06, 0.08, 13.3], [0.09, 2.06, 13.3], [0.01, 0.01, 15.28], [2.07, 2.06, 15.28], [1.97, 1.97, 17.27], [2.06, 0.08, 17.27], [0.09, 2.06, 17.27], [0.01, 0.01, 19.25], [2.07, 2.06, 19.25], [1.95, 1.94, 21.21], [2.06, 0.09, 21.24], [0.11, 2.06, 21.23], [0.06, 20.06, 23.31], [2.08, 2.07, 23.19], [1.96, 1.97, 25.06], [2.1, 0.17, 25.22], [0.15, 2.11, 25.12], [0.02, 4.01, 7.44], [2.08, 6.08, 7.39], [1.99, 5.99, 9.28], [2.06, 4.08, 9.3], [0.08, 6.06, 9.3], [0.02, 4.02, 11.34], [2.08, 6.08, 11.33], [1.98, 5.98, 13.3], [2.07, 4.09, 13.3], [0.1, 6.07, 13.3], [0.02, 4.02, 15.28], [2.08, 6.08, 15.28], [1.98, 5.98, 17.27], [2.07, 4.09, 17.27], [0.1, 6.07, 17.27], [0.02, 4.02, 19.25], [2.08, 6.08, 19.25], [1.96, 5.97, 21.22], [2.07, 4.13, 21.24], [0.12, 6.09, 21.25], [0.02, 4.03, 23.27], [2.08, 6.09, 23.25], [1.96, 5.93, 25.14], [2.1, 4.12, 25.21], [0.16, 6.09, 25.26], [0.03, 8.02, 7.44], [2.09, 10.09, 7.39], [2.01, 10.0, 9.28], [2.07, 8.1, 9.3], [0.09, 10.07, 9.3], [0.03, 8.03, 11.34], [2.09, 10.09, 11.33], [1.99, 9.99, 13.3], [2.08, 8.11, 13.3], [0.11, 10.08, 13.3], [0.03, 8.03, 15.28], [2.09, 10.09, 15.28], [1.99, 9.99, 17.27], [2.08, 8.11, 17.27], [0.11, 10.08, 17.27], [0.03, 8.03, 19.25], [2.09, 10.09, 19.25], [1.97, 9.97, 21.22], [2.09, 8.12, 21.24], [0.13, 10.09, 21.24], [0.03, 8.02, 23.33], [2.1, 10.08, 23.22], [1.98, 9.99, 25.09], [2.11, 8.19, 25.26], [0.17, 10.15, 25.22], [0.04, 12.04, 7.44], [2.1, 14.1, 7.39], [2.02, 14.01, 9.28], [2.08, 12.11, 9.3], [0.1, 14.09, 9.3], [0.04, 12.04, 11.34], [2.1, 14.1, 11.33], [2.0, 14.01, 13.3], [2.09, 12.12, 13.3], [0.12, 14.1, 13.3], [0.04, 12.05, 15.28], [2.1, 14.1, 15.28], [2.0, 14.01, 17.27], [2.09, 12.12, 17.27], [0.12, 14.1, 17.27], [0.04, 12.05, 19.25], [2.1, 14.1, 19.25], [1.98, 14.0, 21.21], [2.1, 12.15, 21.24], [0.14, 14.11, 21.23], [0.04, 12.05, 23.27], [2.11, 14.14, 23.21], [1.99, 13.99, 25.07], [2.13, 12.19, 25.14], [0.18, 14.12, 25.2], [0.05, 16.05, 7.44], [2.11, 18.12, 7.39], [2.03, 18.03, 9.28], [2.09, 16.12, 9.3], [0.11, 18.1, 9.3], [0.05, 16.06, 11.34], [2.11, 18.12, 11.33], [2.01, 18.02, 13.3], [2.1, 16.14, 13.3], [0.13, 18.11, 13.3], [0.05, 16.06, 15.28], [2.11, 18.12, 15.28], [2.01, 18.02, 17.27], [2.1, 16.14, 17.27], [0.13, 18.11, 17.27], [0.05, 16.06, 19.25], [2.11, 18.12, 19.25], [2.0, 18.01, 21.22], [2.11, 16.16, 21.24], [0.15, 18.12, 21.25], [0.05, 16.08, 23.31], [2.11, 18.12, 23.25], [1.99, 18.01, 25.15], [2.14, 16.2, 25.26], [0.19, 18.15, 25.25], [3.98, 6.61, 48.61], [1.98, 7.69, 47.29], [1.98, 7.67, 44.88], [3.99, 8.76, 44.01], [3.99, 8.76, 41.6], [1.98, 9.85, 40.28], [3.99, 8.81, 36.66], [1.98, 9.89, 35.34], [1.98, 9.9, 32.93], [1.98, 7.64, 32.07], [1.98, 7.66, 29.65], [3.99, 8.69, 28.33], [1.98, 9.95, 48.61], [3.99, 11.04, 47.29], [3.99, 11.02, 44.88], [1.99, 12.1, 44.01], [1.99, 12.11, 41.6], [4.0, 13.19, 40.28], [1.99, 12.15, 36.66], [4.0, 13.24, 35.34], [4.0, 13.24, 32.93], [3.99, 10.98, 32.07], [3.99, 10.94, 29.65], [1.98, 12.04, 28.38], [4.0, 13.3, 48.61], [1.99, 14.38, 47.29], [2.0, 14.36, 44.88], [4.0, 15.45, 44.01], [4.0, 15.45, 41.6], [2.0, 16.54, 40.28], [4.01, 15.5, 36.66], [2.0, 16.58, 35.34], [2.0, 16.59, 32.93], [1.99, 14.33, 32.06], [2.0, 14.32, 29.64], [4.01, 15.39, 28.32], [2.0, 16.64, 48.61], [4.01, 17.72, 47.29], [4.01, 17.71, 44.88], [2.01, 18.79, 44.01], [2.01, 18.8, 41.6], [4.01, 19.88, 40.28], [2.01, 18.84, 36.66], [4.02, 19.93, 35.34], [4.02, 19.93, 32.93], [4.01, 17.68, 32.06], [4.02, 17.62, 29.64], [2.01, 18.72, 28.36], [4.02, 19.98, 48.61], [1.96, 1.0, 47.29], [1.96, 0.98, 44.88], [3.97, 2.07, 44.01], [3.97, 2.07, 41.6], [1.96, 3.16, 40.28], [3.97, 2.12, 36.66], [1.97, 3.21, 35.34], [1.97, 3.21, 32.93], [1.96, 0.95, 32.07], [1.95, 0.94, 29.64], [3.95, 2.01, 28.33], [1.97, 3.26, 48.61], [3.97, 4.35, 47.29], [3.98, 4.33, 44.88], [1.97, 5.41, 44.01], [1.97, 5.42, 41.6], [3.98, 6.5, 40.28], [1.97, 5.46, 36.66], [3.98, 6.55, 35.34], [3.98, 6.56, 32.93], [3.98, 4.3, 32.05], [3.98, 4.27, 29.62], [1.98, 5.4, 28.36]], "relaxed_positions_A": [[0.06, 20.06, 7.44], [2.07, 2.06, 7.39], [1.98, 1.97, 9.28], [2.05, 0.07, 9.3], [0.07, 2.05, 9.3], [0.01, 0.0, 11.34], [2.07, 2.06, 11.33], [1.97, 1.97, 13.3], [2.06, 0.08, 13.3], [0.09, 2.06, 13.3], [0.01, 0.01, 15.28], [2.07, 2.06, 15.28], [1.97, 1.97, 17.27], [2.06, 0.08, 17.27], [0.09, 2.06, 17.27], [0.01, 0.01, 19.25], [2.07, 2.06, 19.25], [1.95, 1.94, 21.22], [2.06, 0.09, 21.23], [0.1, 2.06, 21.22], [0.06, 20.06, 23.31], [2.09, 2.07, 23.19], [1.95, 1.97, 25.06], [2.09, 0.17, 25.21], [0.15, 2.1, 25.11], [0.02, 4.01, 7.44], [2.08, 6.08, 7.39], [1.99, 5.99, 9.28], [2.06, 4.08, 9.3], [0.08, 6.06, 9.3], [0.02, 4.02, 11.34], [2.08, 6.08, 11.33], [1.98, 5.98, 13.3], [2.07, 4.09, 13.3], [0.1, 6.07, 13.3], [0.02, 4.02, 15.28], [2.08, 6.08, 15.28], [1.98, 5.98, 17.27], [2.07, 4.09, 17.27], [0.1, 6.07, 17.27], [0.02, 4.02, 19.25], [2.08, 6.08, 19.25], [1.97, 5.97, 21.23], [2.07, 4.12, 21.23], [0.11, 6.08, 21.24], [0.02, 4.03, 23.27], [2.08, 6.08, 23.25], [1.96, 5.93, 25.15], [2.1, 4.12, 25.2], [0.16, 6.08, 25.25], [0.03, 8.02, 7.44], [2.09, 10.09, 7.39], [2.01, 10.0, 9.28], [2.07, 8.1, 9.3], [0.09, 10.07, 9.3], [0.03, 8.03, 11.34], [2.09, 10.09, 11.33], [1.99, 9.99, 13.3], [2.08, 8.11, 13.3], [0.11, 10.08, 13.3], [0.03, 8.03, 15.28], [2.09, 10.09, 15.28], [1.99, 9.99, 17.27], [2.08, 8.11, 17.27], [0.11, 10.08, 17.27], [0.03, 8.03, 19.25], [2.09, 10.09, 19.25], [1.97, 9.97, 21.22], [2.09, 8.12, 21.24], [0.12, 10.08, 21.23], [0.03, 8.02, 23.33], [2.1, 10.08, 23.22], [1.98, 9.99, 25.09], [2.11, 8.18, 25.24], [0.17, 10.14, 25.21], [0.04, 12.04, 7.44], [2.1, 14.1, 7.39], [2.02, 14.01, 9.28], [2.08, 12.11, 9.3], [0.1, 14.09, 9.3], [0.04, 12.04, 11.34], [2.1, 14.1, 11.33], [2.0, 14.01, 13.3], [2.09, 12.12, 13.3], [0.12, 14.1, 13.3], [0.04, 12.05, 15.28], [2.1, 14.1, 15.28], [2.0, 14.01, 17.27], [2.09, 12.12, 17.27], [0.12, 14.1, 17.27], [0.04, 12.05, 19.25], [2.1, 14.1, 19.25], [1.98, 14.0, 21.22], [2.1, 12.14, 21.24], [0.13, 14.11, 21.23], [0.04, 12.05, 23.28], [2.11, 14.14, 23.21], [1.99, 13.99, 25.07], [2.13, 12.18, 25.13], [0.18, 14.12, 25.19], [0.05, 16.05, 7.44], [2.11, 18.12, 7.39], [2.03, 18.03, 9.28], [2.09, 16.12, 9.3], [0.11, 18.1, 9.3], [0.05, 16.06, 11.34], [2.11, 18.12, 11.33], [2.01, 18.02, 13.3], [2.1, 16.14, 13.3], [0.13, 18.11, 13.3], [0.05, 16.06, 15.28], [2.11, 18.12, 15.28], [2.01, 18.02, 17.27], [2.1, 16.14, 17.27], [0.13, 18.11, 17.27], [0.05, 16.06, 19.25], [2.11, 18.12, 19.25], [2.0, 18.01, 21.23], [2.11, 16.15, 21.24], [0.14, 18.11, 21.24], [0.05, 16.08, 23.32], [2.11, 18.12, 23.25], [1.99, 18.0, 25.16], [2.13, 16.19, 25.25], [0.19, 18.15, 25.24], [3.98, 6.6, 48.63], [1.98, 7.68, 47.32], [1.98, 7.66, 44.9], [3.99, 8.75, 44.04], [3.99, 8.75, 41.62], [1.98, 9.84, 40.31], [3.99, 8.8, 36.68], [1.98, 9.88, 35.37], [1.99, 9.89, 32.95], [1.98, 7.63, 32.11], [1.98, 7.67, 29.7], [3.98, 8.71, 28.36], [1.98, 9.94, 48.63], [3.99, 11.02, 47.32], [4.0, 11.01, 44.9], [1.99, 12.09, 44.04], [1.99, 12.1, 41.62], [4.0, 13.18, 40.31], [1.99, 12.14, 36.68], [4.0, 13.23, 35.37], [4.0, 13.23, 32.95], [3.99, 10.97, 32.11], [3.99, 10.95, 29.7], [1.98, 12.03, 28.4], [4.0, 13.28, 48.63], [1.99, 14.37, 47.32], [2.0, 14.35, 44.9], [4.0, 15.44, 44.04], [4.0, 15.44, 41.62], [2.0, 16.53, 40.31], [4.01, 15.49, 36.68], [2.0, 16.57, 35.37], [2.0, 16.58, 32.95], [2.0, 14.32, 32.1], [1.99, 14.32, 29.68], [4.0, 15.38, 28.34], [2.0, 16.63, 48.63], [4.01, 17.71, 47.32], [4.01, 17.7, 44.9], [2.01, 18.78, 44.04], [2.01, 18.79, 41.62], [4.01, 19.87, 40.31], [2.01, 18.83, 36.68], [4.02, 19.92, 35.37], [4.02, 19.92, 32.95], [4.01, 17.67, 32.1], [4.02, 17.62, 29.67], [2.01, 18.71, 28.36], [4.02, 19.97, 48.63], [1.96, 0.99, 47.32], [1.96, 0.97, 44.9], [3.97, 2.06, 44.04], [3.97, 2.06, 41.62], [1.96, 3.15, 40.31], [3.97, 2.11, 36.68], [1.97, 3.2, 35.37], [1.97, 3.2, 32.95], [1.96, 0.94, 32.1], [1.95, 0.92, 29.67], [3.95, 2.02, 28.36], [1.97, 3.25, 48.63], [3.97, 4.34, 47.32], [3.98, 4.32, 44.9], [1.97, 5.4, 44.04], [1.97, 5.41, 41.62], [3.98, 6.49, 40.31], [1.97, 5.45, 36.68], [3.98, 6.54, 35.37], [3.98, 6.54, 32.95], [3.98, 4.29, 32.09], [3.98, 4.29, 29.66], [1.98, 5.41, 28.37]], "largest_force_eV_per_A": 0.053}, "run_times": ["structure search with the learned potential PET-MAD and D3 (197 atoms): 406 s on 16 vCPUs (Intel Xeon).", "r²SCAN+rVV10 potentials and edges of a bulk crystal in our DFT code, 2 runs (5 to 6 atoms): 5 to 17 s each on 16 vCPUs (AMD EPYC, Intel Xeon).", "HSE06 band edges of a bulk crystal in our DFT code, 2 runs (5 to 6 atoms): 15 to 19 s each on 16 vCPUs (AMD EPYC, Intel Xeon).", "r²SCAN+rVV10 relaxation of a slab in our DFT code, 5 runs (72 to 197 atoms): 130 to 3,050 s each on 16 vCPUs (AMD EPYC, Intel Xeon).", "r²SCAN+rVV10 single point of a slab in our DFT code, 2 runs (197 atoms): 478 to 775 s each on 60 vCPUs (Intel Xeon).", "r²SCAN+rVV10 single point of a slab in our DFT code, 3 runs (72 to 125 atoms): 92 to 307 s each on 16 vCPUs (AMD EPYC, Intel Xeon)."]}